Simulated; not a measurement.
{"material": "C2/m Nb₂Se(001) on P-3m1 La₂O₃(0001)", "family": "metals on semiconductors and insulators", "design": {"substrate": "La2O3", "film": "Nb2Se", "fit": 1}, "method": "One abrupt interface between two stoichiometric slabs in vacuum, at 0 K, with the film strained to the substrate. Indices are on the axes of each space group's standard setting. Each crystal was relaxed beforehand in r²SCAN+rVV10 in VASP. The learned potential PET-MAD ranked its faces and endings, and with D3 chose the arrangement, and but for magnetic metals and some other magnets set the film's thinning and inner displacements and each slab's far face, which DFT holds as they are. r²SCAN+rVV10 in our DFT code (PAW, 480 eV, dipole correction) relaxed up to 6 Å on each side of the interface, and the same atoms of each slab alone, for up to three pairs of endings. The values are those of the pair with the highest work of separation less the cost of its two cuts, which is the potential's less what the bare slabs gain in DFT. Band edges are those of the unstrained bulk crystals in HSE06, plus any spin–orbit shift from r²SCAN in VASP, lined up by the atoms' potentials in each slab's middle, and followed to the interface along any field there.", "check_against_measurements": {"summary": "The barriers were compared with published measurements on 249 pairs, whatever face was measured and with a pair's two barriers related by its measured gap, and were 0.45 eV off for electrons and 0.53 for holes (root mean square), with the largest misses on wide gaps. Their differences between two substrates under one metal beat predicting none, though for electrons only narrowly without the gaps of over 5 eV, but those between two metals on one substrate didn't: they were 0.44 eV off against 0.38, though 70% of those measured at 0.2 eV or more had the right sign. The works were compared with those of 62 pairs, mostly from liquid drops on ceramics or glass and then raised by 28% (the median by which the solid metals' calculated surface energies exceed their liquids' measured surface tensions), and were 0.76 J/m² too high on average, most of all on nitrides, SiC and diamond, and their differences were worse than predicting none (1.04 against 0.54 J/m²). The dipole is unchecked. Where two metals' barriers were calculated to differ by 0.65 eV or more, the measured difference was typically a third of that, so a ranking of metals is the calculation's, and may not hold in real contacts. The 25 electron barriers that were calculated at 0.6 eV or less, with 1.5 eV or more for holes, were 0.5 eV too low on average. About a fifth of the library was added after this comparison: most of its magnets, ordered alloys and semimetals, every crystal of over 24 atoms, and those with Pr, Nd or a noble gas. Eleven electron barriers with those metals, seven of them Cr's, were then 0.77 eV off, or 0.43 without Cr on BN, which was 2.2 eV too low. Three more were stopped unfinished.", "properties": {"electron barrier": {"bar": "missed, with an error in a change of substrate of 0.63 eV, against a bar of 0.40 and 1.31 for predicting no change", "least_change_taken_as_resolved": "0.65 eV"}, "hole barrier": {"bar": "missed, with an error in a change of substrate of 0.80 eV, against a bar of 0.40 and 1.71 for predicting no change", "least_change_taken_as_resolved": "0.8 eV"}}, "failed": {"a barrier's change between two metals on one substrate": "an error of 0.44 eV, against a bar of 0.40 and 0.38 for predicting no change", "work of separation": "an error in a change of 1.04 J/m², against a bar of 0.45 and 0.54 for predicting no change"}}, "known_limit": "Against measurements of liquid metals on crystals with a gap, this method's works of separation did worse than predicting no change. They are those of ideal, clean faces, and can be many times the measured ones, above all on diamond, SiC and nitrides.", "warnings": ["Nothing tests how far the two crystals would react in time, or whether this interface could be grown. Other faces, endings or oxygen contents can give very different values."], "caution": "Some of these results are doubtful; see the notes after them.", "substrate": {"formula": "La2O3", "space_group": "P-3m1", "lattice_lengths_A": [3.924, 3.924, 6.077], "face": "(0001)", "cells_in_the_ending": 1, "outer_planes_before_relaxing": "O, La at 0.7 Å, O at 2.1 Å", "on_the_relaxed_bare_face": "each element's outermost atom lies at a depth of 0.0 Å for O and 0.6 Å for La", "hse06_gap_eV": 5.27, "r2scan_rvv10_gap_without_spin_orbit_coupling_eV": 4.18, "spin_orbit_coupling_included": true, "bare_ionisation_energy_eV": 6.37, "bare_electron_affinity_eV": 1.09}, "film": {"formula": "Nb2Se", "space_group": "C2/m", "lattice_lengths_A": [13.995, 3.426, 9.312], "face": "(001)", "cells_in_the_ending": 1, "outer_planes_before_relaxing": "NbSe, Se at 0.6 Å, Nb₂ at 2.3 Å, Nb at 2.6 Å", "on_the_relaxed_bare_face": "each element's outermost atom lies at a depth of 0.0 Å for Se and 0.2 Å for Nb", "note": "The lattice lengths are the unstrained crystal's, and the bare levels the strained film's.", "bare_work_function_eV": 3.62}, "fit": "4 cells of Nb₂Se(001) on 7 of La₂O₃(0001), with [010] along [1-100], in 93.3 Å² and 201 atoms; the film is strained by −0.8% and −1.9% in the plane and +1.4% along its normal", "values": {"electron_barrier_eV": 1.78, "hole_barrier_eV": 3.49, "work_of_separation_J_per_m2": 0.96, "shortest_distance_across_A": 2.0, "interface_dipole_eV": 0.74}, "standard_errors": {}, "definitions": {"electron_barrier_eV": "The substrate's conduction edge less the Fermi level.", "hole_barrier_eV": "The Fermi level less the substrate's valence edge.", "work_of_separation_J_per_m2": "The energy to part the interface into two relaxed slabs, with the film still strained.", "shortest_distance_across_A": "The shortest distance between an atom of the substrate and one of the film.", "interface_dipole_eV": "How far joining raises the film's levels against the substrate's, from where a common vacuum level puts them."}, "search": ["the learned potential PET-MAD, with D3's dispersion, relaxed 32 placings, and has a work of separation of 1.26 J/m² for this one", "La₂O₃ ends, before relaxing and in one cell of its face, in O, La at 0.7 Å, O at 2.1 Å", "Nb₂Se ends, before relaxing and in one cell of its face, in NbSe, Se at 0.6 Å, Nb₂ at 2.3 Å, Nb at 2.6 Å"], "other_endings": [], "bonding": "shortest distance across 2.00 Å (Nb–O, the film's atom first); contacts within 1.17 times their covalent radii and 0.7 Å of both atoms' shortest: Nb–O 4.3 per nm² at 2.00–2.26 Å, Se–La 8.6 per nm² at 3.14–3.79 Å", "structure": {"cell_A": [[0.0, 6.797, 0.0], [-13.734, -3.398, 0.0], [0.0, 0.0, 50.4]], "symbols": "O La O La O O La O La O O La O La O O La O La O O La O La O O La O La O O La O La O O La O La O O La O La O O La O La O O La O La O O La O La O O La O La O O La O La O O La O La O O La O La O O La O La O O La O La O O La O La O O La O La O O La O La O Nb Se Se Nb Nb Nb Nb Nb Nb Se Se Nb Nb Se Se Nb Nb Nb Nb Nb Nb Se Se Nb Nb Se Se Nb Nb Nb Nb Nb Nb Se Se Nb Nb Se Se Nb Nb Nb Nb Nb Nb Se Se Nb Nb Se Se Nb Nb Nb Nb Nb Nb Se Se Nb Nb Se Se Nb Nb Nb Nb Nb Nb Se Se Nb Nb Se Se Nb Nb Nb Nb Nb Nb Se Se Nb Nb Se Se Nb Nb Nb Nb Nb Nb Se Se Nb", "substrate_atoms": 105, "positions_from_the_learned_potential_A": [[-11.77, 2.26, 7.62], [-9.81, 1.13, 8.25], [-11.77, 0.01, 9.78], [-11.78, 2.26, 11.28], [-9.81, 1.13, 11.95], [-11.77, 2.27, 13.72], [-9.81, 1.13, 14.37], [-11.77, 0.0, 15.86], [-11.77, 2.27, 17.35], [-9.81, 1.13, 18.01], [-11.91, 2.28, 19.85], [-9.88, 1.2, 20.4], [-11.6, -0.27, 22.05], [-11.77, 2.63, 23.49], [-10.04, 1.36, 24.37], [-7.85, 2.26, 7.62], [-5.89, 1.13, 8.25], [-7.85, 0.01, 9.78], [-7.85, 2.26, 11.28], [-5.88, 1.13, 11.95], [-7.85, 2.27, 13.72], [-5.89, 1.13, 14.37], [-7.85, 0.0, 15.86], [-7.85, 2.27, 17.35], [-5.89, 1.13, 18.01], [-7.82, 2.35, 19.84], [-5.94, 1.15, 20.5], [-8.36, 0.47, 21.98], [-7.93, 2.26, 23.48], [-6.02, 0.9, 23.21], [-9.81, -1.14, 7.62], [-7.85, 4.53, 8.25], [-9.81, 3.4, 9.78], [-9.81, -1.13, 11.28], [-7.85, 4.53, 11.95], [-9.81, -1.13, 13.72], [-7.85, 4.53, 14.37], [-9.81, 3.4, 15.86], [-9.81, -1.13, 17.35], [-7.85, 4.53, 18.01], [-9.76, -1.13, 19.8], [-7.86, 4.56, 20.5], [-10.06, 3.34, 22.01], [-9.66, -0.9, 23.38], [-7.74, 4.58, 23.21], [-3.93, 2.26, 7.62], [-1.96, 1.13, 8.25], [-3.92, 0.01, 9.78], [-3.93, 2.26, 11.28], [-1.96, 1.13, 11.95], [-3.92, 2.27, 13.72], [-1.96, 1.13, 14.37], [-3.92, 0.0, 15.86], [-3.92, 2.27, 17.35], [-1.96, 1.13, 18.01], [-3.93, 2.16, 19.85], [-1.92, 1.1, 20.46], [-3.56, -0.31, 21.95], [-3.96, 1.95, 23.3], [-3.65, -0.06, 24.62], [-5.89, -1.14, 7.62], [-3.93, 4.53, 8.25], [-5.88, 3.4, 9.78], [-5.89, -1.13, 11.28], [-3.92, 4.53, 11.95], [-5.89, -1.13, 13.72], [-3.92, 4.53, 14.37], [-5.89, 3.4, 15.86], [-5.89, -1.13, 17.35], [-3.92, 4.53, 18.01], [-5.93, -1.1, 19.9], [-3.92, 4.49, 20.44], [-5.45, 3.48, 22.06], [-5.64, -1.36, 23.69], [-3.79, 3.92, 24.5], [-0.0, 2.26, 7.62], [-11.78, -2.27, 8.25], [-13.73, -3.39, 9.78], [-0.0, 2.26, 11.28], [-11.77, -2.26, 11.95], [-0.0, 2.27, 13.72], [-11.77, -2.27, 14.37], [0.0, 0.0, 15.86], [-0.0, 2.27, 17.35], [-11.77, -2.27, 18.01], [-0.01, 2.29, 19.77], [-11.76, -2.22, 20.44], [-13.57, -2.77, 22.27], [-13.36, -0.94, 23.61], [-11.4, -2.02, 24.52], [-1.96, 5.66, 7.62], [-0.0, 4.53, 8.25], [-1.96, 3.4, 9.78], [-1.96, 5.66, 11.28], [-13.73, 1.13, 11.95], [-1.96, 5.66, 13.72], [-0.0, 4.53, 14.37], [-1.96, 3.4, 15.86], [-1.96, 5.66, 17.35], [-0.0, 4.53, 18.01], [-1.86, 5.62, 19.83], [-0.0, 4.46, 20.48], [-2.13, 3.2, 22.11], [-2.11, 5.3, 23.47], [-13.64, 1.28, 23.2], [-10.08, -0.11, 42.58], [-12.05, 1.59, 42.78], [-8.09, 1.59, 42.41], [-12.76, -0.12, 40.7], [-10.39, 1.58, 40.5], [-8.12, -0.12, 40.33], [-12.65, 1.56, 38.34], [-10.45, -0.14, 38.17], [-8.09, 1.59, 37.96], [-12.69, -0.12, 36.34], [-8.75, -0.14, 35.94], [-10.72, 1.57, 35.75], [-9.67, -0.09, 33.48], [-11.65, 1.61, 33.29], [-7.71, 1.6, 32.9], [-12.31, -0.12, 31.27], [-9.95, 1.61, 31.06], [-7.75, -0.1, 30.88], [-12.25, 1.55, 28.91], [-10.03, -0.13, 28.7], [-7.67, 1.59, 28.51], [-12.27, -0.12, 26.85], [-8.42, -0.22, 26.4], [-10.29, 1.62, 26.47], [-10.08, 3.28, 42.58], [-12.05, -1.81, 42.78], [-8.09, -1.81, 42.41], [-12.76, 3.28, 40.7], [-10.39, -1.82, 40.5], [-8.12, 3.28, 40.33], [-12.65, -1.83, 38.34], [-10.45, 3.26, 38.17], [-8.09, -1.81, 37.96], [-12.69, 3.28, 36.34], [-8.75, 3.26, 35.94], [-10.72, -1.83, 35.75], [-9.67, 3.3, 33.48], [-11.65, -1.79, 33.29], [-7.71, -1.8, 32.9], [-12.31, 3.28, 31.27], [-9.95, -1.79, 31.06], [-7.74, 3.29, 30.89], [-12.25, -1.83, 28.87], [-10.04, 3.26, 28.76], [-7.7, -1.79, 28.51], [-12.39, 3.18, 26.87], [-8.31, 3.29, 26.48], [-10.43, -2.01, 26.45], [-3.21, 4.98, 42.58], [-5.19, -0.11, 42.78], [-1.22, -0.11, 42.41], [-5.9, 4.98, 40.7], [-3.52, -0.12, 40.5], [-1.26, 4.98, 40.33], [-5.78, -0.14, 38.34], [-3.58, 4.96, 38.17], [-1.22, -0.11, 37.96], [-5.82, 4.98, 36.34], [-1.88, 4.96, 35.94], [-3.86, -0.13, 35.75], [-2.8, 5.0, 33.48], [-4.78, -0.09, 33.29], [-0.84, -0.1, 32.9], [-5.44, 4.98, 31.27], [-3.08, -0.09, 31.06], [-0.85, 5.0, 30.9], [-5.39, -0.06, 28.9], [-3.16, 5.01, 28.83], [-0.81, -0.08, 28.54], [-5.56, 5.06, 26.88], [-1.38, 5.02, 26.51], [-3.46, -0.19, 26.59], [-3.21, 1.59, 42.58], [-5.19, 3.29, 42.78], [-1.22, 3.28, 42.41], [-5.9, 1.58, 40.7], [-3.52, 3.28, 40.5], [-1.26, 1.58, 40.33], [-5.78, 3.26, 38.34], [-3.58, 1.56, 38.17], [-1.22, 3.29, 37.96], [-5.82, 1.58, 36.34], [-1.88, 1.56, 35.94], [-3.86, 3.27, 35.75], [-2.8, 1.61, 33.48], [-4.78, 3.31, 33.29], [-0.84, 3.29, 32.9], [-5.44, 1.58, 31.27], [-3.08, 3.31, 31.06], [-0.87, 1.6, 30.89], [-5.4, 3.32, 28.89], [-3.17, 1.64, 28.75], [-0.79, 3.28, 28.51], [-5.37, 1.66, 26.85], [-1.59, 1.68, 26.4], [-3.49, 3.57, 26.51]], "relaxed_positions_A": [[-11.77, 2.26, 7.62], [-9.81, 1.13, 8.25], [-11.77, 0.01, 9.78], [-11.78, 2.26, 11.28], [-9.81, 1.13, 11.95], [-11.77, 2.27, 13.72], [-9.81, 1.13, 14.37], [-11.77, 0.0, 15.86], [-11.77, 2.27, 17.35], [-9.81, 1.13, 18.01], [-11.9, 2.27, 19.84], [-9.87, 1.18, 20.42], [-11.64, -0.25, 21.99], [-11.78, 2.61, 23.54], [-10.04, 1.32, 24.32], [-7.85, 2.26, 7.62], [-5.89, 1.13, 8.25], [-7.85, 0.01, 9.78], [-7.85, 2.26, 11.28], [-5.88, 1.13, 11.95], [-7.85, 2.27, 13.72], [-5.89, 1.13, 14.37], [-7.85, 0.0, 15.86], [-7.85, 2.27, 17.35], [-5.89, 1.13, 18.01], [-7.82, 2.36, 19.85], [-5.93, 1.17, 20.53], [-8.31, 0.36, 21.92], [-7.96, 2.24, 23.49], [-6.03, 0.93, 23.25], [-9.81, -1.14, 7.62], [-7.85, 4.53, 8.25], [-9.81, 3.4, 9.78], [-9.81, -1.13, 11.28], [-7.85, 4.53, 11.95], [-9.81, -1.13, 13.72], [-7.85, 4.53, 14.37], [-9.81, 3.4, 15.86], [-9.81, -1.13, 17.35], [-7.85, 4.53, 18.01], [-9.78, -1.15, 19.78], [-7.85, 4.58, 20.54], [-10.05, 3.34, 22.01], [-9.68, -0.94, 23.38], [-7.75, 4.55, 23.26], [-3.93, 2.26, 7.62], [-1.96, 1.13, 8.25], [-3.92, 0.01, 9.78], [-3.93, 2.26, 11.28], [-1.96, 1.13, 11.95], [-3.92, 2.27, 13.72], [-1.96, 1.13, 14.37], [-3.92, 0.0, 15.86], [-3.92, 2.27, 17.35], [-1.96, 1.13, 18.01], [-3.92, 2.17, 19.82], [-1.92, 1.1, 20.48], [-3.6, -0.28, 21.93], [-3.97, 1.95, 23.35], [-3.68, -0.06, 24.62], [-5.89, -1.14, 7.62], [-3.93, 4.53, 8.25], [-5.88, 3.4, 9.78], [-5.89, -1.13, 11.28], [-3.92, 4.53, 11.95], [-5.89, -1.13, 13.72], [-3.92, 4.53, 14.37], [-5.89, 3.4, 15.86], [-5.89, -1.13, 17.35], [-3.92, 4.53, 18.01], [-5.93, -1.08, 19.89], [-3.92, 4.49, 20.44], [-5.49, 3.49, 22.0], [-5.66, -1.34, 23.66], [-3.85, 3.95, 24.47], [-0.0, 2.26, 7.62], [-11.78, -2.27, 8.25], [-13.73, -3.39, 9.78], [-0.0, 2.26, 11.28], [-11.77, -2.26, 11.95], [0.0, 2.27, 13.72], [-11.77, -2.27, 14.37], [0.0, 0.0, 15.86], [0.0, 2.27, 17.35], [-11.77, -2.27, 18.01], [-0.01, 2.29, 19.76], [-11.76, -2.23, 20.45], [-13.64, -2.8, 22.25], [-13.41, -0.97, 23.62], [-11.45, -2.01, 24.5], [-1.96, 5.66, 7.62], [-0.0, 4.53, 8.25], [-1.96, 3.4, 9.78], [-1.96, 5.66, 11.28], [-13.73, 1.13, 11.95], [-1.96, 5.66, 13.72], [0.0, 4.53, 14.37], [-1.96, 3.4, 15.86], [-1.96, 5.66, 17.35], [0.0, 4.53, 18.01], [-1.85, 5.62, 19.83], [0.01, 4.45, 20.51], [-2.13, 3.2, 22.11], [-2.12, 5.31, 23.48], [-13.65, 1.27, 23.27], [-10.08, -0.11, 42.57], [-12.05, 1.58, 42.77], [-8.08, 1.58, 42.4], [-12.76, -0.12, 40.69], [-10.38, 1.58, 40.49], [-8.12, -0.12, 40.32], [-12.64, 1.56, 38.33], [-10.45, -0.14, 38.16], [-8.09, 1.59, 37.95], [-12.68, -0.12, 36.33], [-8.74, -0.14, 35.93], [-10.72, 1.57, 35.74], [-9.66, -0.1, 33.47], [-11.64, 1.61, 33.28], [-7.7, 1.59, 32.88], [-12.3, -0.12, 31.26], [-9.94, 1.61, 31.05], [-7.75, -0.1, 30.88], [-12.21, 1.55, 28.91], [-9.99, -0.12, 28.7], [-7.63, 1.59, 28.54], [-12.25, -0.12, 26.88], [-8.38, -0.22, 26.36], [-10.24, 1.63, 26.49], [-10.08, 3.28, 42.57], [-12.05, -1.81, 42.77], [-8.08, -1.81, 42.4], [-12.76, 3.28, 40.69], [-10.38, -1.82, 40.49], [-8.12, 3.28, 40.32], [-12.64, -1.84, 38.33], [-10.45, 3.26, 38.16], [-8.09, -1.81, 37.95], [-12.68, 3.28, 36.33], [-8.74, 3.26, 35.93], [-10.72, -1.83, 35.74], [-9.66, 3.3, 33.47], [-11.64, -1.79, 33.28], [-7.7, -1.8, 32.88], [-12.3, 3.28, 31.26], [-9.94, -1.79, 31.05], [-7.75, 3.29, 30.88], [-12.21, -1.84, 28.87], [-9.99, 3.26, 28.74], [-7.65, -1.78, 28.53], [-12.37, 3.18, 26.89], [-8.27, 3.28, 26.46], [-10.37, -2.0, 26.49], [-3.21, 4.98, 42.57], [-5.18, -0.11, 42.77], [-1.22, -0.12, 42.4], [-5.89, 4.98, 40.69], [-3.51, -0.12, 40.49], [-1.25, 4.98, 40.32], [-5.78, -0.14, 38.33], [-3.58, 4.96, 38.16], [-1.22, -0.11, 37.95], [-5.82, 4.98, 36.33], [-1.88, 4.96, 35.93], [-3.85, -0.13, 35.74], [-2.8, 5.0, 33.47], [-4.77, -0.09, 33.28], [-0.83, -0.1, 32.88], [-5.44, 4.98, 31.26], [-3.08, -0.09, 31.05], [-0.87, 5.0, 30.89], [-5.36, -0.04, 28.9], [-3.13, 5.01, 28.79], [-0.75, -0.09, 28.59], [-5.5, 5.06, 26.93], [-1.37, 5.03, 26.51], [-3.39, -0.15, 26.59], [-3.21, 1.58, 42.57], [-5.18, 3.28, 42.77], [-1.22, 3.28, 42.4], [-5.89, 1.58, 40.69], [-3.51, 3.28, 40.49], [-1.25, 1.58, 40.32], [-5.78, 3.26, 38.33], [-3.58, 1.56, 38.16], [-1.22, 3.29, 37.95], [-5.82, 1.58, 36.33], [-1.88, 1.56, 35.93], [-3.85, 3.27, 35.74], [-2.8, 1.6, 33.47], [-4.77, 3.31, 33.28], [-0.83, 3.29, 32.88], [-5.44, 1.58, 31.26], [-3.08, 3.31, 31.05], [-0.87, 1.6, 30.89], [-5.36, 3.31, 28.89], [-3.12, 1.64, 28.72], [-0.74, 3.27, 28.53], [-5.36, 1.66, 26.86], [-1.53, 1.68, 26.3], [-3.42, 3.52, 26.52]], "largest_force_eV_per_A": 0.045}, "notes_on_the_results": {"warnings": ["The joined cell has rearranged, moving an atom of O in La₂O₃ by 2.2 Å, and another search could end elsewhere."]}, "run_times": ["structure search with the learned potential PET-MAD and D3 (201 atoms): 305 s on 16 vCPUs (AMD EPYC).", "r²SCAN+rVV10 potentials and edges of a bulk crystal in our DFT code (5 atoms): 6 s on 16 vCPUs (AMD EPYC).", "HSE06 band edges of a bulk crystal in our DFT code (5 atoms): 7 s on 16 vCPUs (AMD EPYC).", "r²SCAN+rVV10 relaxation of a slab in our DFT code, 4 runs (96 to 201 atoms): 54 to 4,836 s each on 16 vCPUs (AMD EPYC, Intel Xeon).", "r²SCAN+rVV10 single point of a slab in our DFT code (201 atoms): 269 s on 60 vCPUs (AMD EPYC).", "r²SCAN+rVV10 single point of a slab in our DFT code, 2 runs (96 to 105 atoms): 66 to 139 s each on 16 vCPUs (Intel Xeon)."]}